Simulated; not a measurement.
{"film": "amorphous In₂O₃", "defect": "one added O", "series": "Added O atoms in amorphous In₂O₃, from site to site", "method": "Plane-wave PAW DFT in our DFT code, at the one k-point (¼, ¼, ¼) and at the film's own fixed lattice. r²SCAN found the structures, with the middle of a smooth cutoff at 330 eV in the searches and then at 540 eV. HSE06, DD-PBE0 and HISS are single points at those structures, at 510 eV. DD-PBE0 has 1/ε∞ = 0.243 of exact exchange, by the film's calculated ε∞, and HISS is a double range-separated hybrid. An even number of electrons was relaxed without spin, and then tested for a lower magnetic state in r²SCAN, but in the hybrids only at a peroxide's saddles with a narrow gap. \"HSE06, relaxed\" is no single point, but has each structure converged again in HSE06. At each charge DFT relaxed starting structures about the site. Where a first round of those gave a form of the wanted sort, with an even number of electrons, a learned potential proposed more. The lowest form of that sort was taken, which needn't be the lowest in the cell. Where hops were searched, it then settled, step by step, into any lower minimum that it reaches with its charge kept, either over less than 0.2 eV or, if that minimum is no hop away, by a way no higher than its lowest hop. The film wasn't annealed about it. At −2 the added O is an oxide ion like the rest, and is taken to be the one that is left over when all O are matched to the perfect film's sites by the least movement. At 0 two O are bonded, as a peroxide. The first starts lay within about 3.5 Å of the chosen O, and were followed wherever they relaxed to. The charge −1, which has one hole within 4.2 Å of the added O, was searched from their forms. A single hole counts as trapped if two atoms have at least 0.45 of its spin in r²SCAN, by Hirshfeld's moments. r²SCAN tends to spread a hole, and to distort the film too little about it. It may find none where a hybrid would, and the hybrids' single points may bind one too weakly. That, or a missed form, would make the correlation energy U too low. So a hole was also relaxed in HSE06 directly, with the metals pushed back from one O near the defect, and the spin set there. It began from r²SCAN's lowest minimum, or from the form with no hole, and r²SCAN's starts may include its result. In \"HSE06, relaxed\", levels and comparisons between sites take the lower of the two forms, unless that hole went over 4.2 Å away. Where it's over 0.1 eV the lower, those comparisons leave out the other methods' values that involve this charge, as a film's means always do. They leave out those values in every method where HSE06's hole didn't stay at the defect, and r²SCAN's lies over 0.2 eV above one that spread or went elsewhere. A hop moves the defect by over 1.5 Å, or changes which anions are bonded to each other. It keeps its charge all the way, and in r²SCAN has a barrier back of at least 0.15 eV. Ways on which the charge leaves for a band weren't aimed at, and don't count. An oxide ion often moves by pushing on the next, so any O within 3 Å of it may make that move. But where the spare's own place moves no more than 1.5 Å, it's called a rearrangement, and isn't ranked among the ion's hops. A peroxide's paths were searched without spin, so a lower one on which its two holes part would be missed. A hop's barrier is r²SCAN's highest saddle over the start, with no zero-point energy or correction for images. Where it has several, those within 0.1 eV of that one were tested too, and some lower ones, as where its prefactor is large. So was every saddle at which a peroxide's bond is over 1.6 Å long, or shared with a third O, as the hybrids raise those. Its rate adds the waiting time over any of them that lengthens the wait by a quarter or more in some method. An untested one may still be the slowest. A rate is along that one way, and counts no time in any minimum but the start. A hop's end may fall further. A single hop may be undone, so these aren't the activation energies of diffusion. Climbing-image nudged elastic bands (NEBs) ran towards the likeliest neighbouring minima. A saddle was sought at each hump, and any that converged was relaxed down both sides, until saddles, or NEBs with no hump, joined the two ends, or a few rounds had run. The lowest hops found are given, with each sort of end in turn. Rates are from harmonic transition-state theory with quantum modes and no thermal expansion, times Skodje and Truhlar's tunnelling factor for a parabolic barrier. A prefactor is one saddle's rate divided by exp(−barrier/kT), so it includes the zero-point energy, which the barrier leaves out. Every method's rate has r²SCAN's prefactor, in which any other mode within 15 cm⁻¹ of zero counts as 15. The modes are the whole cell's, at the lower cutoff. Structures and charges are r²SCAN's. A way that was still unjoined after a few rounds of NEBs was dropped, unless those put it under every joined hop, in which case more were run. In, Ga and Zn count as bonded to O, F or N within 2.65, 2.35 and 2.5 Å, and to Cl within 0.35 more. Two anions are bonded within 2.1 Å, or 2.3 with Cl. A metal's count of O leaves out an added O₂. Its bond to O is broken or made if it passes that length by 0.15 Å on both sides.", "film's_making": "The film is modelled by 7 cubic, periodic and stoichiometric cells of 180 atoms, with no surface and no hydrogen of their own. A learned potential cooled each from a melt, at 30 K/ps from 1,900 to 700 K, at no pressure. Most compositions were cooled more slowly, but those like this one then tend to crystallise. 5 more of this film's cells were dropped for beginning to crystallise. r²SCAN relaxed the cells to zero pressure, though a cube keeps a shear stress of about 1 GPa, and aged them: it put a vacancy (neutral, and +2) or a proton at each O, or a hydride beside each metal atom, relaxed, undid that and relaxed again, and kept any form that was over 0.04 eV lower with no O–O or metal–metal bond. A wider search can still find lower ones. A sputtered or ALD film isn't made so, and its structure may differ.", "known_errors": "At 14 sites of seven such defects in two compositions, r²SCAN's search was repeated with about twice the starts and paths. Two, of F and Cl in an O's place, found lower starts and hadn't ended. Of the others' 14 lowest barriers, eight stayed within 0.05 eV, and six fell, by 3 to 23%, so a lower hop is often missed. Converged again in cells four times as large, in r²SCAN at the lower cutoff, 13 barriers moved by 0.06 eV (root mean square; 4% of their mean), and one of them by about 20%. Another, which moves 26 atoms, didn't converge there. At the same structures, 94 r²SCAN barriers, none of them O₂'s, differed in VASP by 0.05 eV (root mean square; 4% of their mean), and the oxide ion's by 9%. Against the RPA at the same structures, 131 barriers of F, Cl, N₂ and the oxide ion differed by 8% in r²SCAN, 4% in HSE06, 5% in DD-PBE0 and 14% in HISS (root mean squares, over their mean of 1.3 eV). But 31 of a peroxide were on average 5% under the RPA's in r²SCAN, and 28% over it in HSE06, 33% in DD-PBE0 and 55% in HISS. These defects' prefactors weren't tested, and nor was the harmonic approximation.", "lab_check": "We know of no measured barrier or rate that is surely this defect's, so these values are unchecked.", "cell": {"atoms": "In72 O108", "side_Å": 13.46, "film's_density_g/cm³": 6.77}, "site": "cell 1, site 159, an O that was chosen at random, apart from its cell's others, though its defect then led to a lower form of the cell", "charges": [{"charge": "−2", "start": {"it_is": "an oxide ion", "its_anions": [{"atom": "O", "its_metals_(and_how_many_O_each_has)": "In at 2.15 Å (5 O), In at 2.16 Å (6 O), In at 2.19 Å (5 O), In at 2.25 Å (6 O)", "Bader_charge_e": -1.3}]}, "other_charges'_lowest_forms,_with_electrons_at_the_conduction_edge": {"0": {"away_Å": 2.8, "over_this_start,_with_that_move_but_no_barrier_eV": {"r²SCAN": 0.78, "HSE06": 0.83, "DD-PBE0": 1.39, "HISS": 1.58, "HSE06, relaxed": 0.95}}, "−1": {"away_Å": 0.1, "over_this_start,_with_that_move_but_no_barrier_eV": {"r²SCAN": 0.78, "HSE06": 1.04, "DD-PBE0": 1.32, "HISS": 1.48, "HSE06, relaxed": 1.09}}}, "search": "22 relaxations at neighbouring places, 15 NEBs and 13 saddles, some of which may be the same", "hops": [{"hop": "the spare oxide ion moves on", "the_spare's_place_moves,_whichever_O_takes_it,_by_Å": 3.82, "saddles_on_the_way": 1, "film's_change": {"furthest_move": "O by 1.56 Å", "move_over_0.5_Å": "8 O and 3 In", "bonds_broken": "7 In–O", "bonds_made": "13 In–O"}, "saddle": {"its_unstable_mode_moves_most": "In", "moving_O's_metals": "In at 2.04 Å (5 O), In at 2.12 Å (6 O), In at 2.21 Å (6 O)", "atoms_within_3.5_Å_of_the_moving_O_xyz": "O 0.00 0.00 0.00; In -1.61 1.19 0.39; In 2.01 0.19 0.66; In -0.56 -1.81 1.14; O 1.56 -1.96 0.71; O -2.55 -0.76 0.25; O 2.22 0.33 -1.61; In 0.54 0.31 -2.74; O -0.31 2.97 0.53; O 1.09 0.85 2.70; O -1.33 -0.53 -2.92; O -1.15 -3.16 -0.30; In -2.44 -1.92 -1.53; O -0.06 2.41 -2.51; In 1.19 3.17 -0.85", "imaginary_wavenumber_cm⁻¹": 56}, "end": {"it_is": "an oxide ion", "its_anions": [{"atom": "O", "its_metals_(and_how_many_O_each_has)": "In at 2.11 Å (6 O), In at 2.15 Å (5 O), In at 2.19 Å (5 O), In at 2.38 Å (6 O)", "Bader_charge_e": -1.31}]}, "end_over_the_start_eV": {"r²SCAN": 0.3, "HSE06": 0.39, "DD-PBE0": 0.38, "HISS": 0.47, "HSE06, relaxed": 0.4}, "barrier_eV": {"r²SCAN": 0.58, "HSE06": 0.59, "DD-PBE0": 0.59, "HISS": 0.64, "HSE06, relaxed": 0.58}, "barrier's_range_across_methods": {"eV": 0.06, "percent_of_their_mean": 11}, "zero-point_change_eV": -0.01, "rates": {"100 °C": {"prefactor_THz": 13.0, "log10_of_the_rate_per_second": {"r²SCAN": 5.3, "HSE06": 5.1, "DD-PBE0": 5.1, "HISS": 4.5, "HSE06, relaxed": 5.2}, "range_in_decades": 0.8}, "250 °C": {"prefactor_THz": 13.0, "log10_of_the_rate_per_second": {"r²SCAN": 7.6, "HSE06": 7.4, "DD-PBE0": 7.4, "HISS": 7.0, "HSE06, relaxed": 7.5}, "range_in_decades": 0.6}, "400 °C": {"prefactor_THz": 13.0, "log10_of_the_rate_per_second": {"r²SCAN": 8.8, "HSE06": 8.7, "DD-PBE0": 8.7, "HISS": 8.3, "HSE06, relaxed": 8.8}, "range_in_decades": 0.5}}}, {"hop": "the spare oxide ion moves on", "the_spare's_place_moves,_whichever_O_takes_it,_by_Å": 5.51, "saddles_on_the_way": 1, "film's_change": {"furthest_move": "O by 2.25 Å", "move_over_0.5_Å": "9 O and 2 In", "bonds_broken": "11 In–O", "bonds_made": "9 In–O"}, "saddle": {"its_unstable_mode_moves_most": "O", "moving_O's_metals": "In at 2.07 Å (5 O), In at 2.09 Å (5 O), In at 2.21 Å (6 O)", "atoms_within_3.5_Å_of_the_moving_O_xyz": "O 0.00 0.00 0.00; In -1.96 -0.11 -0.67; In 1.53 -1.08 0.93; In 1.09 1.81 -0.63; O 2.69 0.51 0.11; O -0.67 1.93 -1.99; O 0.72 -0.32 2.74; In -1.57 -0.39 2.38; O -1.21 -2.00 -1.74; O 0.17 2.80 1.02; O -2.38 -1.66 0.83; O -2.68 1.08 0.99; O 2.19 -2.49 -0.53", "imaginary_wavenumber_cm⁻¹": 27}, "end": {"it_is": "an oxide ion", "its_anions": [{"atom": "O", "its_metals_(and_how_many_O_each_has)": "In at 2.10 Å (6 O), In at 2.25 Å (6 O), In at 2.26 Å (6 O), In at 2.46 Å (6 O)", "Bader_charge_e": -1.31}]}, "end_over_the_start_eV": {"r²SCAN": 0.77, "HSE06": 0.9, "DD-PBE0": 0.89, "HISS": 1.01}, "barrier_eV": {"r²SCAN": 1.1, "HSE06": 1.32, "DD-PBE0": 1.31, "HISS": 1.6}, "barrier's_range_across_methods": {"eV": 0.5, "percent_of_their_mean": 37}, "zero-point_change_eV": -0.06, "rates": {"100 °C": {"prefactor_THz": 70.0, "log10_of_the_rate_per_second": {"r²SCAN": -1.0, "HSE06": -4.0, "DD-PBE0": -3.8, "HISS": -7.7}, "range_in_decades": 6.7}, "250 °C": {"prefactor_THz": 55.0, "log10_of_the_rate_per_second": {"r²SCAN": 3.1, "HSE06": 1.0, "DD-PBE0": 1.1, "HISS": -1.7}, "range_in_decades": 4.8}, "400 °C": {"prefactor_THz": 49.0, "log10_of_the_rate_per_second": {"r²SCAN": 5.4, "HSE06": 3.8, "DD-PBE0": 3.9, "HISS": 1.7}, "range_in_decades": 3.7}}, "notes": ["At the saddle, a run in relaxed HSE06 failed.", "At the end, relaxing in HSE06 led to another structure, with a move of 1.0 Å, so that has no value."]}], "barriers_of_the_other_hops_that_were_found,_in_r²SCAN_at_the_lower_cutoff_eV": [1.71]}, {"charge": "0", "start": {"it_is": "a peroxide ion", "bonds": ["O–O at 1.478 Å"], "its_anions": [{"atom": "O", "its_metals_(and_how_many_O_each_has)": "In at 2.21 Å (5 O), In at 2.45 Å (6 O), In at 2.57 Å (5 O)", "Bader_charge_e": -0.71}, {"atom": "O", "its_metals_(and_how_many_O_each_has)": "In at 2.18 Å (6 O), In at 2.23 Å (6 O)", "Bader_charge_e": -0.71}]}, "other_charges'_lowest_forms,_with_electrons_at_the_conduction_edge": {"−1": {"away_Å": 2.9, "over_this_start,_with_that_move_but_no_barrier_eV": {"r²SCAN": 0.01, "HSE06": 0.21, "DD-PBE0": -0.07, "HISS": -0.09, "HSE06, relaxed": 0.14}}, "−2": {"away_Å": 2.8, "over_this_start,_with_that_move_but_no_barrier_eV": {"r²SCAN": -0.78, "HSE06": -0.83, "DD-PBE0": -1.39, "HISS": -1.58, "HSE06, relaxed": -0.95}}}, "search": "36 relaxations at neighbouring places, 14 NEBs and 20 saddles, some of which may be the same", "hops": [{"hop": "the O–O bond passes to another pair of O", "saddles_on_the_way": 3, "film's_change": {"furthest_move": "O by 3.03 Å", "move_over_0.5_Å": "2 O", "bonds_broken": "4 In–O", "bonds_made": "6 In–O"}, "saddle": {"its_unstable_mode_moves_most": "O", "bonds": ["O–O at 1.815 Å"], "its_anions": [{"atom": "O", "its_metals_(and_how_many_O_each_has)": "In at 2.13 Å (6 O), In at 2.38 Å (6 O)", "Bader_charge_e": -0.68}, {"atom": "O", "its_metals_(and_how_many_O_each_has)": "In at 2.17 Å (6 O), In at 2.20 Å (5 O), In at 2.27 Å (6 O)", "Bader_charge_e": -0.95}], "moving_O's_metals": "In at 2.13 Å (6 O), In at 2.38 Å (6 O)", "atoms_within_3.5_Å_of_the_moving_O_xyz": "O 0.00 0.00 0.00; O -1.31 -1.23 0.25; In -0.07 -1.35 -1.64; O 1.53 1.45 -0.32; In -2.17 0.71 0.68; In 2.38 0.52 1.45; In -0.01 -2.34 1.64; O -1.12 1.36 2.33; O 1.03 -0.82 2.63; O -1.46 2.55 -0.33; O 0.80 -2.92 -0.32; O -0.87 0.09 -2.95; O 1.97 -1.10 -2.30; In -1.54 1.88 -2.32; In 0.52 3.38 -0.30; O 3.30 -0.95 0.38", "imaginary_wavenumber_cm⁻¹": 256}, "end": {"it_is": "a peroxide ion", "bonds": ["O–O at 1.523 Å"], "its_anions": [{"atom": "O", "its_metals_(and_how_many_O_each_has)": "In at 2.24 Å (6 O), In at 2.26 Å (6 O), In at 2.28 Å (5 O)", "Bader_charge_e": -0.74}, {"atom": "O", "its_metals_(and_how_many_O_each_has)": "In at 2.21 Å (6 O), In at 2.25 Å (6 O)", "Bader_charge_e": -0.71}]}, "end_over_the_start_eV": {"r²SCAN": 0.93, "HSE06": 1.04, "DD-PBE0": 1.04, "HISS": 1.21, "HSE06, relaxed": 1.0}, "barrier_eV": {"r²SCAN": 1.35, "HSE06": 1.75, "DD-PBE0": 1.75, "HISS": 2.1, "HSE06, relaxed": 1.75}, "barrier's_range_across_methods": {"eV": 0.76, "percent_of_their_mean": 44}, "zero-point_change_eV": -0.05, "rates": {"100 °C": {"prefactor_THz": 34.0, "log10_of_the_rate_per_second": {"r²SCAN": -4.7, "HSE06": -10.1, "DD-PBE0": -10.1, "HISS": -14.9, "HSE06, relaxed": -10.1}, "range_in_decades": 10.2}, "250 °C": {"prefactor_THz": 27.0, "log10_of_the_rate_per_second": {"r²SCAN": 0.5, "HSE06": -3.4, "DD-PBE0": -3.4, "HISS": -6.8, "HSE06, relaxed": -3.4}, "range_in_decades": 7.3}, "400 °C": {"prefactor_THz": 24.0, "log10_of_the_rate_per_second": {"r²SCAN": 3.3, "HSE06": 0.3, "DD-PBE0": 0.3, "HISS": -2.4, "HSE06, relaxed": 0.3}, "range_in_decades": 5.7}}}], "barriers_of_the_other_hops_that_were_found,_in_r²SCAN_at_the_lower_cutoff_eV": [1.54, 1.61, 2.07, 2.25], "notes": ["In r²SCAN, HSE06, DD-PBE0, HISS and relaxed HSE06, another charge's lowest form lies under the top of every hop that was found, so it may sooner change its charge in a film that has free electrons. Doing so in place may take more."]}], "note_on_the_runs": "A run of rough relaxations has up to four, with the time of all and the steps of the longest.", "run_times": ["rough r²SCAN relaxations of a search, in our DFT code, 15 runs (181 atoms): 436 to 3,589 s each on 4 vCPUs (AMD EPYC, Intel Xeon).", "rough r²SCAN bands, with their saddles and descents, in our DFT code, 29 runs (181 atoms): 453 to 9,643 s each on 4 vCPUs (AMD EPYC, Intel Xeon).", "r²SCAN saddle search and single point, in our DFT code, 3 runs (181 atoms): 254 to 928 s each on 8 vCPUs (AMD EPYC, Intel Xeon).", "single points in HSE06, DD-PBE0, HISS, with the search for lower states, in our DFT code, 6 runs (181 atoms): 796 to 1,665 s each on 16 vCPUs (AMD EPYC, Intel Xeon).", "HSE06 saddle search and single point, in our DFT code, 2 runs (181 atoms): 935 to 1,182 s each on 16 vCPUs (AMD EPYC).", "r²SCAN relaxation and single point, in our DFT code, 3 runs (181 atoms): 284 to 315 s each on 8 vCPUs (AMD EPYC, Intel Xeon).", "HSE06 relaxation and single point, in our DFT code, 3 runs (181 atoms): 583 to 1,214 s each on 16 vCPUs (AMD EPYC, Intel Xeon).", "the whole cell's rough r²SCAN force constants, by finite differences, in our DFT code, 5 runs (181 atoms): 194 to 300 s each on one H100.", "the whole cell's rough r²SCAN force constants, by finite differences, in our DFT code (181 atoms): 20,197 s on 4 vCPUs (AMD EPYC).", "single points in r²SCAN, HSE06, DD-PBE0, HISS, with the search for lower states, in our DFT code, 2 runs (181 atoms): 40 s each on one H100."]}